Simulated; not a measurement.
{"material": "P4/nmm ZrSiS(001) on Fd-3m Si(100)", "family": "metals on semiconductors and insulators", "design": {"substrate": "Si", "film": "ZrSiS", "fit": 1}, "method": "One abrupt interface between two stoichiometric slabs in vacuum, at 0 K, with the film strained to the substrate. Indices are on the axes of each space group's standard setting. Each crystal was relaxed beforehand in r²SCAN+rVV10 in VASP. The learned potential PET-MAD ranked its faces and endings, and with D3 chose the arrangement, and but for magnetic metals and some other magnets set the film's thinning and inner displacements and each slab's far face, which DFT holds as they are. r²SCAN+rVV10 in our DFT code (PAW, 480 eV, dipole correction) relaxed up to 6 Å on each side of the interface, and the same atoms of each slab alone, for up to three pairs of endings. The values are those of the pair with the highest work of separation less the cost of its two cuts, which is the potential's less what the bare slabs gain in DFT. Band edges are those of the unstrained bulk crystals in HSE06, plus any spin–orbit shift from r²SCAN in VASP, lined up by the atoms' potentials in each slab's middle, and followed to the interface along any field there.", "check_against_measurements": {"summary": "The barriers were compared with published measurements on 249 pairs, whatever face was measured and with a pair's two barriers related by its measured gap, and were 0.45 eV off for electrons and 0.53 for holes (root mean square), with the largest misses on wide gaps. Their differences between two substrates under one metal beat predicting none, though for electrons only narrowly without the gaps of over 5 eV, but those between two metals on one substrate didn't: they were 0.44 eV off against 0.38, though 70% of those measured at 0.2 eV or more had the right sign. The works were compared with those of 62 pairs, mostly from liquid drops on ceramics or glass and then raised by 28% (the median by which the solid metals' calculated surface energies exceed their liquids' measured surface tensions), and were 0.76 J/m² too high on average, most of all on nitrides, SiC and diamond, and their differences were worse than predicting none (1.04 against 0.54 J/m²). The dipole is unchecked. Where two metals' barriers were calculated to differ by 0.65 eV or more, the measured difference was typically a third of that, so a ranking of metals is the calculation's, and may not hold in real contacts. The 25 electron barriers that were calculated at 0.6 eV or less, with 1.5 eV or more for holes, were 0.5 eV too low on average. About a fifth of the library was added after this comparison: most of its magnets, ordered alloys and semimetals, every crystal of over 24 atoms, and those with Pr, Nd or a noble gas. Eleven electron barriers with those metals, seven of them Cr's, were then 0.77 eV off, or 0.43 without Cr on BN, which was 2.2 eV too low. Three more were stopped unfinished.", "properties": {"electron barrier": {"bar": "missed, with an error in a change of substrate of 0.63 eV, against a bar of 0.40 and 1.31 for predicting no change", "least_change_taken_as_resolved": "0.65 eV"}, "hole barrier": {"bar": "missed, with an error in a change of substrate of 0.80 eV, against a bar of 0.40 and 1.71 for predicting no change", "least_change_taken_as_resolved": "0.8 eV"}}, "failed": {"a barrier's change between two metals on one substrate": "an error of 0.44 eV, against a bar of 0.40 and 0.38 for predicting no change", "work of separation": "an error in a change of 1.04 J/m², against a bar of 0.45 and 0.54 for predicting no change"}}, "known_limit": "Against measurements of liquid metals on crystals with a gap, this method's works of separation did worse than predicting no change. They are those of ideal, clean faces, and can be many times the measured ones, above all on diamond, SiC and nitrides. Our DFT code often warns that a k-mesh, which is shifted off Γ, lacks the crystal's symmetry. For 107 bulk crystals with that warning, the HSE06 gaps were within 0.1 eV of VASP's. Its effect on the slabs is untested.", "warnings": ["Nothing tests how far the two crystals would react in time, or whether this interface could be grown. Other faces, endings or oxygen contents can give very different values."], "caution": "Some of these results are doubtful; see the notes after them.", "substrate": {"formula": "Si", "space_group": "Fd-3m", "lattice_lengths_A": [5.431, 5.431, 5.431], "face": "(100)", "cells_in_the_ending": 1, "outer_planes_before_relaxing": "Si, Si at 1.4 Å, Si at 2.7 Å", "hse06_gap_eV": 1.12, "r2scan_rvv10_gap_without_spin_orbit_coupling_eV": 0.72, "spin_orbit_coupling_included": false, "bare_ionisation_energy_eV": 5.37, "bare_electron_affinity_eV": 4.25}, "film": {"formula": "ZrSiS", "space_group": "P4/nmm", "lattice_lengths_A": [3.544, 3.544, 8.116], "face": "(001)", "cells_in_the_ending": 1, "outer_planes_before_relaxing": "S, Zr at 0.9 Å", "on_the_relaxed_bare_face": "each element's outermost atom lies at a depth of 0.0 Å for S, 1.0 Å for Zr and 3.2 Å for Si", "note": "The lattice lengths are the unstrained crystal's, and the bare levels the strained film's.", "bare_work_function_eV": 4.81}, "fit": "5 cells of ZrSiS(001) on 4 of Si(100), with [2-10] along [011], in 59.0 Å² and 136 atoms; the film is strained by −3.1% and −3.1% in the plane and +3.3% along its normal", "values": {"electron_barrier_eV": 0.61, "hole_barrier_eV": 0.51, "work_of_separation_J_per_m2": 0.78, "shortest_distance_across_A": 2.28, "interface_dipole_eV": -0.04}, "standard_errors": {}, "definitions": {"electron_barrier_eV": "The substrate's conduction edge less the Fermi level.", "hole_barrier_eV": "The Fermi level less the substrate's valence edge.", "work_of_separation_J_per_m2": "The energy to part the interface into two relaxed slabs, with the film still strained.", "shortest_distance_across_A": "The shortest distance between an atom of the substrate and one of the film.", "interface_dipole_eV": "How far joining raises the film's levels against the substrate's, from where a common vacuum level puts them."}, "search": ["the learned potential PET-MAD, with D3's dispersion, relaxed 32 placings, and has a work of separation of 0.86 J/m² for this one", "Si ends, before relaxing and in one cell of its face, in Si, Si at 1.4 Å, Si at 2.7 Å", "ZrSiS ends, before relaxing and in one cell of its face, in S, Zr at 0.9 Å", "the far face of Si, away from the interface, is capped with hydrogen, which the count of atoms includes"], "other_endings": [], "bonding": "shortest distance across 2.28 Å (S–Si, the film's atom first); contacts within 1.17 times their covalent radii and 0.7 Å of both atoms' shortest: S–Si 3.4 per nm² at 2.28–2.29 Å, Zr–Si 3.4 per nm² at 3.00–3.03 Å", "structure": {"cell_A": [[7.681, 0.0, 0.0], [0.0, 7.681, 0.0], [0.0, 0.0, 53.76]], "symbols": "Si Si Si Si Si Si Si Si Si Si Si Si Si Si Si Si Si H H Si Si Si Si Si Si Si Si Si Si Si Si Si Si Si Si Si H H Si Si Si Si Si Si Si Si Si Si Si Si Si Si Si Si Si H H Si Si Si Si Si Si Si Si Si Si Si Si Si Si Si Si Si H H S Zr Si Si Zr S S Zr Si Si Zr S S Zr Si Si Zr S S Zr Si Si Zr S S Zr Si Si Zr S S Zr Si Si Zr S S Zr Si Si Zr S S Zr Si Si Zr S S Zr Si Si Zr S S Zr Si Si Zr S", "substrate_atoms": 76, "positions_from_the_learned_potential_A": [[1.92, 2.22, 8.4], [7.68, 1.9, 9.69], [0.0, 7.66, 11.05], [1.92, 0.0, 12.41], [1.92, 1.92, 13.76], [0.0, 1.92, 15.12], [0.0, 0.0, 16.48], [1.92, 0.0, 17.84], [1.92, 1.92, 19.19], [0.0, 1.92, 20.55], [0.0, 0.0, 21.91], [1.92, 0.0, 23.27], [1.92, 1.92, 24.62], [7.68, 1.91, 26.02], [0.05, 7.59, 27.33], [1.94, 7.6, 28.77], [1.19, 1.94, 29.78], [1.91, 3.69, 8.18], [1.92, 1.66, 7.03], [1.92, 6.06, 8.4], [7.68, 5.74, 9.69], [0.0, 3.82, 11.05], [1.92, 3.84, 12.41], [1.92, 5.76, 13.76], [0.0, 5.76, 15.12], [0.0, 3.84, 16.48], [1.92, 3.84, 17.84], [1.92, 5.76, 19.19], [0.0, 5.76, 20.55], [0.0, 3.84, 21.91], [1.92, 3.84, 23.27], [1.92, 5.76, 24.62], [7.68, 5.74, 25.93], [7.63, 3.9, 27.36], [1.89, 3.87, 28.66], [2.67, 5.7, 30.0], [1.91, 7.53, 8.18], [1.92, 5.5, 7.03], [5.76, 2.22, 8.4], [3.84, 1.9, 9.69], [3.84, 7.66, 11.05], [5.76, 0.0, 12.41], [5.76, 1.92, 13.76], [3.84, 1.92, 15.12], [3.84, 0.0, 16.48], [5.76, 0.0, 17.84], [5.76, 1.92, 19.19], [3.84, 1.92, 20.55], [3.84, 0.0, 21.91], [5.76, 0.0, 23.27], [5.76, 1.92, 24.62], [3.84, 1.92, 25.94], [3.82, 0.07, 27.34], [5.77, 7.62, 28.62], [6.47, 1.84, 29.78], [5.75, 3.69, 8.18], [5.76, 1.66, 7.03], [5.76, 6.06, 8.4], [3.84, 5.74, 9.69], [3.84, 3.82, 11.05], [5.76, 3.84, 12.41], [5.76, 5.76, 13.76], [3.84, 5.76, 15.12], [3.84, 3.84, 16.48], [5.76, 3.84, 17.84], [5.76, 5.76, 19.19], [3.84, 5.76, 20.55], [3.84, 3.84, 21.91], [5.76, 3.84, 23.27], [5.76, 5.76, 24.62], [3.84, 5.75, 26.03], [3.85, 3.77, 27.37], [5.73, 3.89, 28.8], [5.09, 5.83, 30.02], [5.75, 7.53, 8.18], [5.76, 5.5, 7.03], [2.27, 4.86, 46.73], [4.58, 4.1, 45.72], [3.81, 5.63, 43.53], [3.04, 3.33, 43.53], [2.28, 4.86, 41.35], [4.58, 4.1, 40.41], [2.28, 4.87, 38.32], [4.58, 4.1, 37.38], [3.82, 5.64, 35.18], [3.04, 3.34, 35.19], [2.28, 4.89, 32.98], [4.58, 4.04, 32.05], [3.81, 1.79, 46.73], [6.11, 1.02, 45.72], [5.35, 2.56, 43.53], [4.58, 0.25, 43.53], [3.82, 1.79, 41.35], [6.12, 1.02, 40.41], [3.82, 1.8, 38.32], [6.12, 1.03, 37.38], [5.36, 2.57, 35.2], [4.59, 0.25, 35.19], [3.82, 1.8, 33.06], [6.13, 1.14, 31.94], [6.88, 3.33, 46.73], [1.5, 2.56, 45.72], [0.74, 4.1, 43.53], [7.65, 1.79, 43.53], [6.89, 3.33, 41.35], [1.51, 2.56, 40.41], [6.89, 3.33, 38.32], [1.51, 2.56, 37.38], [0.75, 4.1, 35.19], [7.66, 1.8, 35.19], [6.89, 3.39, 33.05], [1.52, 2.49, 31.97], [0.74, 0.25, 46.73], [3.04, 7.17, 45.72], [2.28, 1.02, 43.53], [1.51, 6.4, 43.53], [0.74, 0.25, 41.35], [3.05, 7.17, 40.41], [0.74, 0.26, 38.32], [3.05, 7.17, 37.38], [2.28, 1.02, 35.2], [1.51, 6.4, 35.2], [0.73, 0.22, 33.06], [3.03, 7.21, 32.04], [5.34, 6.4, 46.73], [7.65, 5.63, 45.72], [6.88, 7.17, 43.53], [6.12, 4.86, 43.53], [5.35, 6.4, 41.35], [7.66, 5.63, 40.41], [5.35, 6.4, 38.32], [7.66, 5.64, 37.38], [6.88, 7.17, 35.19], [6.12, 4.88, 35.2], [5.36, 6.38, 32.95], [7.67, 5.64, 31.94]], "relaxed_positions_A": [[1.92, 2.22, 8.4], [7.68, 1.9, 9.69], [0.0, 7.66, 11.05], [1.92, 0.0, 12.41], [1.92, 1.92, 13.76], [0.0, 1.92, 15.12], [0.0, 0.0, 16.48], [1.92, 0.0, 17.84], [1.92, 1.92, 19.19], [0.0, 1.92, 20.55], [0.0, 0.0, 21.91], [1.92, 0.0, 23.27], [1.92, 1.92, 24.62], [7.68, 1.91, 26.02], [0.04, 7.6, 27.35], [1.92, 7.55, 28.82], [1.2, 1.93, 29.81], [1.91, 3.69, 8.18], [1.92, 1.66, 7.03], [1.92, 6.06, 8.4], [7.68, 5.74, 9.69], [0.0, 3.82, 11.05], [1.92, 3.84, 12.41], [1.92, 5.76, 13.76], [0.0, 5.76, 15.12], [0.0, 3.84, 16.48], [1.92, 3.84, 17.84], [1.92, 5.76, 19.19], [0.0, 5.76, 20.55], [0.0, 3.84, 21.91], [1.92, 3.84, 23.27], [1.92, 5.76, 24.62], [7.68, 5.75, 25.94], [7.64, 3.89, 27.35], [1.91, 3.85, 28.65], [2.63, 5.63, 30.05], [1.91, 7.53, 8.18], [1.92, 5.5, 7.03], [5.76, 2.22, 8.4], [3.84, 1.9, 9.69], [3.84, 7.66, 11.05], [5.76, 0.0, 12.41], [5.76, 1.92, 13.76], [3.84, 1.92, 15.12], [3.84, 0.0, 16.48], [5.76, 0.0, 17.84], [5.76, 1.92, 19.19], [3.84, 1.92, 20.55], [3.84, 0.0, 21.91], [5.76, 0.0, 23.27], [5.76, 1.92, 24.62], [3.84, 1.91, 25.95], [3.8, 0.05, 27.36], [5.76, 7.61, 28.64], [6.46, 1.84, 29.81], [5.75, 3.69, 8.18], [5.76, 1.66, 7.03], [5.76, 6.06, 8.4], [3.84, 5.74, 9.69], [3.84, 3.82, 11.05], [5.76, 3.84, 12.41], [5.76, 5.76, 13.76], [3.84, 5.76, 15.12], [3.84, 3.84, 16.48], [5.76, 3.84, 17.84], [5.76, 5.76, 19.19], [3.84, 5.76, 20.55], [3.84, 3.84, 21.91], [5.76, 3.84, 23.27], [5.76, 5.76, 24.62], [3.84, 5.75, 26.04], [3.87, 3.76, 27.37], [5.76, 3.92, 28.82], [5.06, 5.84, 30.06], [5.75, 7.53, 8.18], [5.76, 5.5, 7.03], [2.28, 4.92, 46.78], [4.59, 4.15, 45.77], [3.82, 5.69, 43.59], [3.06, 3.38, 43.59], [2.29, 4.92, 41.4], [4.6, 4.15, 40.46], [2.29, 4.92, 38.38], [4.6, 4.15, 37.43], [3.83, 5.69, 35.22], [3.05, 3.4, 35.22], [2.3, 4.95, 32.99], [4.59, 4.09, 32.06], [3.82, 1.85, 46.78], [6.13, 1.08, 45.77], [5.36, 2.61, 43.59], [4.59, 0.31, 43.59], [3.83, 1.85, 41.4], [6.13, 1.08, 40.46], [3.83, 1.85, 38.38], [6.13, 1.08, 37.43], [5.36, 2.62, 35.24], [4.61, 0.31, 35.22], [3.83, 1.85, 33.11], [6.14, 1.15, 31.97], [6.89, 3.38, 46.78], [1.52, 2.61, 45.77], [0.75, 4.15, 43.59], [7.66, 1.84, 43.59], [6.9, 3.38, 41.4], [1.52, 2.61, 40.46], [6.9, 3.39, 38.38], [1.52, 2.62, 37.43], [0.76, 4.15, 35.22], [7.67, 1.85, 35.23], [6.9, 3.43, 33.07], [1.52, 2.56, 31.98], [0.75, 0.31, 46.78], [3.05, 7.22, 45.77], [2.29, 1.08, 43.59], [1.52, 6.45, 43.59], [0.76, 0.31, 41.4], [3.06, 7.22, 40.46], [0.76, 0.31, 38.38], [3.06, 7.23, 37.43], [2.29, 1.08, 35.24], [1.53, 6.45, 35.24], [0.75, 0.27, 33.07], [3.06, 7.29, 32.07], [5.36, 6.45, 46.78], [7.66, 5.69, 45.77], [6.9, 7.22, 43.59], [6.13, 4.92, 43.59], [5.36, 6.45, 41.4], [7.67, 5.69, 40.46], [5.36, 6.46, 38.38], [7.67, 5.69, 37.43], [6.9, 7.23, 35.22], [6.13, 4.93, 35.23], [5.36, 6.43, 32.98], [7.67, 5.7, 31.94]], "largest_force_eV_per_A": 0.014}, "notes_on_the_results": {"warnings": ["Alone, the slab of Si has states deep in its gap, as a face that isn't fully reconstructed does. Its bare levels, the dipole and the work may therefore be far from a real surface's, and so may the line-up where the crystals hardly bond.", "ZrSiS has few states at its Fermi level, which its faces, strain or doping can therefore move, and it's calculated without spin–orbit coupling."]}, "run_times": ["structure search with the learned potential PET-MAD and D3 (136 atoms): 198 s on 16 vCPUs (AMD EPYC).", "r²SCAN+rVV10 potentials and edges of a bulk crystal in our DFT code (2 atoms): 5 s on 16 vCPUs (Intel Xeon).", "HSE06 band edges of a bulk crystal in our DFT code (2 atoms): 6 s on 16 vCPUs (Intel Xeon).", "r²SCAN+rVV10 relaxation of a slab in our DFT code, 3 runs (60 to 136 atoms): 68 to 155 s each on 16 vCPUs (AMD EPYC, Intel Xeon).", "r²SCAN+rVV10 single point of a slab in our DFT code (136 atoms): 371 s on 60 vCPUs (Intel Xeon).", "r²SCAN+rVV10 single point of a slab in our DFT code, 2 runs (60 to 76 atoms): 95 to 179 s each on 16 vCPUs (AMD EPYC, Intel Xeon)."]}